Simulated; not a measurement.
{"property": "nucleation of a metal on a surface: a small cluster, flat against heaped", "metal": "Pd", "atoms": 3, "substrate": "bare TiC(100)", "series": ["Pd clusters on bare TiC(100), by the number of atoms", "Clusters of 3 atoms on bare TiC(100), by the metal", "Clusters of 3 Pd atoms, by the substrate"], "slab": "The slab was cut from the bulk crystal, with 4 atomic layers. The lowest 2 are held at the bulk's places. Its cell has 104 atoms. ", "method": "Plane-wave PAW DFT, with a dipole correction, a 3×3 k-mesh and 0.15 eV of Gaussian smearing, from which the energies are extrapolated to none. r²SCAN+rVV10 (cutoff 450 eV) chose the structures. RPBE (420 eV) and PBEsol (420 eV) relaxed those again wherever they give a value, with no wider search. All are on r²SCAN+rVV10's lattice. In the DFT code each final energy had a search for lower electronic states with collinear spins, which doesn't try every magnetic order. There is no spin–orbit, zero-point or thermal term, and no vibrations were calculated. The free atom is in each method's lowest state, which needn't be the real atom's.", "search": "The learned potentials PET-MAD-S v1.6.0 and PET-OMat-S v1.0.0 (with D3) and a third one relaxed 370 random, grown and altered starts, and any that split or came within 4.3 Å of its periodic image was dropped. r²SCAN+rVV10 at 450 eV on a 2×2 k-mesh shifted off Γ began to relax 12 of their low structures, and went on with 3, of which 3 had the full settings. A potential also chose some of the relaxations' steps, but every structure here ends on DFT's own forces (at most 0.06 eV/Å, or 0.08 in the other relaxed methods).", "definitions": "A cluster is heaped if an atom sits on top of others, or stands over 1.2 Å above one and clearly further from the slab, so an upright one counts. Any other is called flat, and can be tilted, puckered or even three-dimensional. Either may be a saddle. One under which a bond of the slab has parted counts apart, as reacted. Reactions, alloying and defects weren't searched for. But for their difference, the energies are of the lower of flat and heaped, and a positive binding is a gain.", "known_errors": "This method missed our own marks against measurements. In r²SCAN+rVV10, dimers' binding on metals had a median error of 47% (0.09 eV; always guessing the measured median gives 34%), too strong in 6 of 14, with the right sign in 10 of 11 changes over 0.1 eV. Lone atoms' binding, nearly all on metals, had a median error of 26% (0.53 eV; always guessing the measured median gives 15%), too strong in 21 of 26, with the right sign in 48 of 62 changes over 0.1 eV. Whether the flat cluster of six is the lower gave the observed wetting in 50 of 59 pairs, and wrongly said 'wets' in 9 and 'does not wet' in 0, while guessing that metals alone are wetted gets 50. No nitride, silica or passivated face was among these. A search of twice the effort from another seed, on 25 random pairs of this sort, ended over 0.1 eV lower for 8 of 129 structures and as much higher for 1 (by at most 1.2 eV, or 11% of that one's binding against free atoms). It found 6 forms that the first hadn't, and missed 3. With a denser mesh (and a metal one layer thicker) or a wider sheet, the binding per atom of 12 clusters of four against free atoms moved by at most 0.09 eV (2%). Heaped less flat moved by at most 0.11 eV (10% of its mean size), but for one case whose new search missed the lowest heap, by 2.0 eV.", "doubts": ["Bulk Pd is magnetic in r²SCAN+rVV10 and RPBE, which the real metal isn't."], "energies_eV": {"heaped less flat, for the whole cluster (positive if flat is lower)": {"r²SCAN+rVV10": 1.85, "RPBE": 1.44, "PBEsol": 1.84}, "binding per atom, against lone adatoms": {"r²SCAN+rVV10": 0.31, "RPBE": 0.22, "PBEsol": 0.33}, "binding of the last atom, against a lone adatom": {"r²SCAN+rVV10": 0.49, "RPBE": 0.36, "PBEsol": 0.52}, "energy per atom over the bulk metal": {"r²SCAN+rVV10": 0.61, "RPBE": 0.32, "PBEsol": 0.53}, "binding per atom, against free atoms": {"r²SCAN+rVV10": 3.83, "RPBE": 2.77, "PBEsol": 3.92}}, "agreement_on_the_sign": {"heaped less flat, for the whole cluster (positive if flat is lower)": "all 3 methods agree", "binding per atom, against lone adatoms": "all 3 methods agree"}, "structures_in_r²SCAN+rVV10": {"surface_cell_ang": [[11.02, 0.0], [0.0, 11.02]], "flat": {"shape": "a line", "raised_atoms": 0, "distances_between_neighbours_ang": [2.74, 2.74], "each_atom's_nearest_in_the_slab_ang": ["C 1.97", "C 1.96", "C 1.97"], "heights_over_the_clean_slab's_highest_atom_but_H_ang": [1.9, 1.91, 1.9], "largest_move_of_a_slab_atom_but_H_ang": 0.06, "bader_charge_e": -0.56, "atoms'_Hirshfeld_moments_muB": [0.0, 0.0, 0.0], "moment_of_the_cell_muB": 0.0, "work_function_eV": 3.88, "binding_within_the_cluster_lifted_off_and_frozen_eV": 2.44, "binding_of_that_frozen_cluster_to_the_slab_eV": 9.06, "distance_to_its_periodic_image_ang": 7.1, "atoms_from_its_middle_ang": ["Pd -1.51 -2.28 0.00", "Pd 0.00 0.00 0.01", "Pd 1.51 2.28 0.00"], "nearest_slab_atoms_ang": ["C 0.00 0.00 -1.95", "C 1.71 2.56 -1.95", "C -1.71 -2.56 -1.95", "Ti -0.47 2.15 -1.99", "Ti 0.47 -2.15 -1.99", "Ti -2.17 -0.40 -2.00", "Ti 2.17 0.40 -2.00", "Ti 1.28 4.69 -2.01", "Ti -1.28 -4.69 -2.01", "Ti -3.84 -2.98 -2.01", "Ti 3.84 2.98 -2.01"]}, "heaped": {"shape": "planar", "raised_atoms": 1, "distances_between_neighbours_ang": [2.56, 2.56, 2.75], "each_atom's_nearest_in_the_slab_ang": ["C 1.97", "C 1.97", "Ti 4.38"], "heights_over_the_clean_slab's_highest_atom_but_H_ang": [1.87, 1.87, 4.03], "largest_move_of_a_slab_atom_but_H_ang": 0.09, "bader_charge_e": -0.55, "atoms'_Hirshfeld_moments_muB": [0.1, 0.1, 0.5], "moment_of_the_cell_muB": 0.9, "work_function_eV": 4.51, "binding_within_the_cluster_lifted_off_and_frozen_eV": 4.02, "binding_of_that_frozen_cluster_to_the_slab_eV": 5.63, "distance_to_its_periodic_image_ang": 8.9, "atoms_from_its_middle_ang": ["Pd -0.77 -1.14 -0.72", "Pd 0.76 1.15 -0.72", "Pd 0.02 -0.01 1.44"], "nearest_slab_atoms_ang": ["C 0.86 1.31 -2.68", "C -0.88 -1.30 -2.68", "Ti 1.30 -0.87 -2.66", "Ti -1.32 0.88 -2.66", "Ti 2.98 1.72 -2.69", "Ti -0.44 -3.41 -2.69", "Ti 0.42 3.43 -2.69", "Ti -3.00 -1.70 -2.69"]}}, "lone_adatom": {"binding_against_the_free_atom_eV": {"r²SCAN+rVV10": 3.53, "RPBE": 2.55, "PBEsol": 3.59}, "in_r²SCAN+rVV10": {"each_atom's_nearest_in_the_slab_ang": ["C 1.95"], "heights_over_the_clean_slab's_highest_atom_but_H_ang": [1.88], "largest_move_of_a_slab_atom_but_H_ang": 0.07, "bader_charge_e": -0.19, "atoms'_Hirshfeld_moments_muB": [0.0], "moment_of_the_cell_muB": 0.0, "work_function_eV": 4.16}}, "free_atom's_unpaired_electrons": {"r²SCAN+rVV10": 0.0, "RPBE": 0.0, "PBEsol": 0.0}, "bulk_metal_cohesive_energy_eV": {"r²SCAN+rVV10": 4.44, "RPBE": 3.09, "PBEsol": 4.44}, "clean_slab_in_r²SCAN+rVV10": {"work_function_eV": 4.5}, "other_runs": "Those of the lone adatom, the clean slab and the other references are in this pair's record of two atoms, and each smaller cluster's in its own.", "run_times": ["relaxations with a learned potential, and not DFT, 4 runs (107 atoms): 1 to 17 s each on one shared H100.", "search for a cluster's structures on the learned potential PET-MAD-S v1.6.0 (107 atoms): 412 s on 8 vCPUs (AMD EPYC).", "search for a cluster's structures on the learned potential PET-OMat-S v1.0.0 (107 atoms): 205 s on 8 vCPUs (Intel Xeon).", "r²SCAN+rVV10 points of a first look at a cluster, in the DFT code, 5 runs (107 atoms): 10 to 13 s each on one H100.", "r²SCAN+rVV10 points of a first look at a cluster (first steps chosen on PET-MAD-S v1.6.0, corrected to them), in the DFT code, 5 runs (107 atoms): 18 to 28 s each on one H100.", "r²SCAN+rVV10 points of a first look at a cluster (first steps chosen on PET-OMat-S v1.0.0, corrected to them), in the DFT code, 2 runs (107 atoms): 16 to 17 s each on one H100.", "r²SCAN+rVV10 points that relax a cluster, with the search for lower states (first steps chosen on PET-MAD-S v1.6.0, corrected to them), in the DFT code, 2 runs (107 atoms): 58 to 92 s each on one H100.", "r²SCAN+rVV10 points that relax a cluster, with the search for lower states, in the DFT code (107 atoms): 38 s on one H100.", "RPBE points that relax a cluster, with the search for lower states (first steps chosen on PET-MAD-S v1.6.0, corrected to them), in the DFT code, 2 runs (107 atoms): 44 to 50 s each on one H100.", "PBEsol points that relax a cluster, with the search for lower states (first steps chosen on PET-MAD-S v1.6.0, corrected to them), in the DFT code, 2 runs (107 atoms): 35 to 55 s each on one H100.", "r²SCAN+rVV10 single points of a cluster lifted off its slab, with the search for lower states, in the DFT code, 2 runs (3 atoms): 13 to 17 s each on one H100."]}